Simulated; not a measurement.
{"material": "C2/c Li₃TaO₄(001) on P-3m1 BaMg₂Bi₂(0001)", "family": "junctions of semiconductors and insulators", "design": {"substrate": "BaMg2Bi2", "film": "Li3TaO4", "fit": 1}, "method": "One abrupt interface between two stoichiometric slabs in vacuum, at 0 K, with the film strained to the substrate. Indices are on the axes of each space group's standard setting. Each crystal was relaxed beforehand in r²SCAN+rVV10 in VASP. The learned potential PET-MAD ranked its faces and endings, and with D3 chose the arrangement, and but for magnetic metals and some other magnets set the film's thinning and inner displacements and each slab's far face, which DFT holds as they are. r²SCAN+rVV10 in our DFT code (PAW, 480 eV, dipole correction) relaxed up to 6 Å on each side of the interface, and the same atoms of each slab alone, for up to three pairs of endings. The values are those of the pair with the highest work of separation less the cost of its two cuts, which is the potential's less what the bare slabs gain in DFT. Band edges are those of the unstrained bulk crystals in HSE06, plus any spin–orbit shift, lined up by the atoms' potentials in each slab's middle, and followed to the interface along any field there. The spin–orbit shifts of BaMg₂Bi₂ and Li₃TaO₄ are HSE06's own, on that build. They're how far the whole zone's edges move, against the mean potential, when the coupling is turned on.", "check_against_measurements": {"summary": "The valence offsets were compared with published measurements on 103 pairs, whatever face was measured, and the conduction offsets on 40, many of them derived from measured gaps. They were 0.91 and 0.93 eV off (root mean square). Half of the valence offsets were within 0.38 eV, but 19 missed by over 1 eV, and the worst by 3.9 eV. Sorted afterwards, those with a face that is said to be made neutral by a partly filled plane, or with a warning of a field, did no better than predicting no change, and those with a gap of over 6 eV were about 1.2 eV off. The work and the dipole are unchecked. About a fifth of the library was added after this comparison: most of its magnets, ordered alloys and semimetals, every crystal of over 24 atoms, and those with Pr, Nd or a noble gas.", "properties": {"valence offset": {"bar": "missed, with a mean error in a change of 0.92 eV, against a bar of 0.35 and 1.76 for predicting no change", "least_change_taken_as_resolved": "0.95 eV"}, "conduction offset": {"bar": "missed, with a mean error in a change of 0.70 eV, against a bar of 0.35 and 1.42 for predicting no change", "least_change_taken_as_resolved": "0.95 eV"}}}, "warnings": ["Only those faces of Li₃TaO₄ that have small cells were tried, so it may have one of lower energy.", "Nothing tests how far the two crystals would react in time, or whether this interface could be grown. Other faces, endings or oxygen contents can give very different values."], "caution": "Some of these results are doubtful; see the notes after them.", "substrate": {"formula": "BaMg2Bi2", "space_group": "P-3m1", "lattice_lengths_A": [4.86, 4.86, 8.248], "face": "(0001)", "cells_in_the_ending": 1, "outer_planes_before_relaxing": "Mg, Bi at 0.9 Å", "on_the_relaxed_bare_face": "each element's outermost atom lies at a depth of 0.0 Å for Mg, 0.6 Å for Bi and 2.9 Å for Ba", "hse06_gap_eV": 0.49, "r2scan_rvv10_gap_without_spin_orbit_coupling_eV": 1.05, "spin_orbit_coupling_included": true, "bare_ionisation_energy_eV": 3.51, "bare_electron_affinity_eV": 3.02}, "film": {"formula": "Li3TaO4", "space_group": "C2/c", "lattice_lengths_A": [8.431, 8.459, 9.246], "face": "(001)", "cells_in_the_ending": 1, "outer_planes_before_relaxing": "Li₃TaO₄, Li₃TaO₄ at 2.1 Å", "on_the_relaxed_bare_face": "each element's outermost atom lies at a depth of 0.0 Å for O, 0.2 Å for Li and 0.7 Å for Ta", "note": "The lattice lengths are the unstrained crystal's, and the bare levels the strained film's.", "hse06_gap_eV": 6.16, "r2scan_rvv10_gap_without_spin_orbit_coupling_eV": 5.12, "spin_orbit_coupling_included": true, "bare_ionisation_energy_eV": 7.84, "bare_electron_affinity_eV": 1.68}, "fit": "3 cells of Li₃TaO₄(001) on 5 of BaMg₂Bi₂(0001), with [010] along [1-100], in 102.3 Å² and 315 atoms; the film is strained by −0.5% and −3.9% in the plane and +2.4% along its normal", "values": {"valence_offset_eV": -5.09, "conduction_offset_eV": 0.58, "work_of_separation_J_per_m2": 0.87, "shortest_distance_across_A": 2.02, "interface_dipole_eV": -0.75, "alignment": "straddling (type I), with the lower conduction edge in BaMg₂Bi₂ and the higher valence edge in BaMg₂Bi₂"}, "standard_errors": {"work_of_separation_J_per_m2": 0.03, "valence_offset_eV": 0.01, "conduction_offset_eV": 0.01, "interface_dipole_eV": 0.05, "shortest_distance_across_A": 0.02}, "definitions": {"valence_offset_eV": "The film's valence edge less the substrate's.", "conduction_offset_eV": "The film's conduction edge less the substrate's.", "work_of_separation_J_per_m2": "The energy to part the interface into two relaxed slabs, with the film still strained.", "shortest_distance_across_A": "The shortest distance between an atom of the substrate and one of the film.", "interface_dipole_eV": "How far joining raises the film's levels against the substrate's, from where a common vacuum level puts them.", "standard_errors": "Rough allowances for tied endings, a field in a slab, charge in r²SCAN's bands or a semimetal's gap on the k-mesh. They aren't statistical, and leave out the method's own error."}, "search": ["the learned potential PET-MAD, with D3's dispersion, relaxed 32 placings of 2 pairs of endings, and has a work of separation of 0.99 J/m² for this one", "BaMg₂Bi₂ ends, before relaxing and in one cell of its face, in Mg, Bi at 0.9 Å", "Li₃TaO₄ ends, before relaxing and in one cell of its face, in Li₃TaO₄, Li₃TaO₄ at 2.1 Å"], "other_endings": ["in the same DFT with Li₃TaO₄ ending in Li₃TaO₄, Li₃TaO₄ at 2.2 Å, which ranks 0.02 J/m² behind: valence offset −5.11 eV, conduction offset +0.57 eV, dipole −0.86 eV and work of separation 0.81 J/m², with a bare ionisation energy of 7.76 eV for Li₃TaO₄ and O–Mg nearest across (its joined cell's furthest atom, of O, moved 1.23 Å; less sure, for a rearranged joined cell and the start of a reaction or of mixing)", "another pair of endings ties with the first, in this ranking or in the potential's alone, so its values could have come first"], "bonding": "shortest distance across 2.02 Å (O–Mg, the film's atom first); contacts within 1.17 times their covalent radii and 0.7 Å of both atoms' shortest: O–Mg 4.9 per nm² at 2.02–2.07 Å, Ta–Bi 2.9 per nm² at 2.93–3.68 Å", "structure": {"cell_A": [[0.0, 8.419, 0.0], [-12.151, -4.209, 0.0], [0.0, 0.0, 57.6]], "symbols": "Mg Bi Ba Bi Mg Mg Bi Ba Bi Mg Mg Bi Ba Bi Mg Mg Bi Ba Bi Mg Mg Bi Ba Bi Mg Mg Bi Ba Bi Mg Mg Bi Ba Bi Mg Mg Bi Ba Bi Mg Mg Bi Ba Bi Mg Mg Bi Ba Bi Mg Mg Bi Ba Bi Mg Mg Bi Ba Bi Mg Mg Bi Ba Bi Mg Mg Bi Ba Bi Mg Mg Bi Ba Bi Mg O Li O Ta Li O O Li Li O O Li Ta O Li O O Li O Ta Li O O Li Li O O Li Ta O Li O O Li O Ta Li O O Li Li O O Li Ta O Li O O Li O Ta Li O O Li Li O O Li Ta O Li O O Li O Ta Li O O Li Li O O Li Ta O Li O O Li O Ta Li O O Li Li O O Li Ta O Li O O Li O Ta Li O O Li Li O O Li Ta O Li O O Li O Ta Li O O Li Li O O Li Ta O Li O O Li O Ta Li O O Li Li O O Li Ta O Li O O Li O Ta Li O O Li Li O O Li Ta O Li O O Li O Ta Li O O Li Li O O Li Ta O Li O O Li O Ta Li O O Li Li O O Li Ta O Li O O Li O Ta Li O O Li Li O O Li Ta O Li O O Li O Ta Li O O Li Li O O Li Ta O Li O O Li O Ta Li O O Li Li O O Li Ta O Li O", "substrate_atoms": 75, "positions_from_the_learned_potential_A": [[-7.29, 1.41, 6.53], [-9.72, 2.81, 7.08], [-9.72, 0.0, 9.38], [-7.29, 1.4, 11.59], [-9.72, 2.81, 12.52], [-7.29, 1.4, 14.53], [-9.72, 2.81, 15.46], [-9.72, -0.0, 17.65], [-7.29, 1.4, 19.83], [-9.72, 2.81, 20.77], [-7.29, 1.4, 22.78], [-9.72, 2.81, 23.71], [-9.73, 0.01, 26.03], [-7.14, 1.39, 27.99], [-9.25, 2.83, 29.11], [-2.43, 1.41, 6.53], [-4.86, 2.81, 7.08], [-4.86, 0.0, 9.38], [-2.43, 1.4, 11.59], [-4.86, 2.81, 12.52], [-2.43, 1.4, 14.53], [-4.86, 2.81, 15.46], [-4.86, -0.0, 17.65], [-2.43, 1.4, 19.83], [-4.86, 2.81, 20.77], [-2.43, 1.4, 22.78], [-4.86, 2.81, 23.71], [-4.82, 0.0, 25.91], [-2.42, 1.36, 28.18], [-4.69, 2.93, 28.94], [-4.86, 5.61, 6.53], [-7.29, -1.4, 7.08], [-7.29, 4.21, 9.38], [-4.86, 5.61, 11.59], [-7.29, -1.4, 12.52], [-4.86, 5.61, 14.53], [-7.29, -1.4, 15.46], [-7.29, 4.21, 17.65], [-4.86, 5.61, 19.83], [-7.29, -1.4, 20.77], [-4.86, 5.61, 22.78], [-7.29, -1.4, 23.71], [-7.33, 4.21, 25.91], [-5.01, 5.61, 28.02], [-7.47, -1.31, 28.91], [-9.72, -2.8, 6.53], [-0.0, 2.81, 7.08], [-12.15, -4.21, 9.38], [-9.72, -2.81, 11.59], [0.0, 2.81, 12.52], [-9.72, -2.81, 14.53], [0.0, 2.81, 15.46], [0.0, 0.0, 17.65], [-9.72, -2.81, 19.83], [0.0, 2.81, 20.77], [-9.72, -2.81, 22.78], [0.0, 2.81, 23.71], [-0.01, 0.0, 26.05], [-9.73, -2.86, 28.15], [-12.14, -1.32, 29.05], [-0.0, 5.61, 6.53], [-2.43, 7.02, 7.08], [-2.43, 4.21, 9.38], [0.0, 5.61, 11.59], [-2.43, 7.02, 12.52], [0.0, 5.61, 14.53], [-2.43, 7.02, 15.46], [-2.43, 4.21, 17.65], [0.0, 5.61, 19.83], [-2.43, 7.02, 20.77], [0.0, 5.61, 22.78], [-2.43, 7.02, 23.71], [-2.41, 4.23, 26.05], [-12.11, 1.51, 28.32], [-2.89, 7.06, 29.14], [-10.08, -0.74, 51.07], [-0.08, 7.11, 50.83], [-2.12, 2.77, 50.98], [-9.91, 1.0, 50.4], [-2.14, 4.71, 50.51], [-12.1, -3.18, 50.4], [-0.0, 5.07, 50.28], [-11.95, -1.18, 50.76], [-10.13, -1.16, 48.24], [-10.17, 0.92, 48.48], [-2.03, 5.09, 48.34], [-12.04, -3.44, 48.31], [-0.18, 5.23, 48.35], [-0.04, 7.11, 48.25], [-2.15, 3.08, 48.09], [-0.04, 3.13, 48.15], [-12.14, 0.79, 46.32], [-10.1, 0.84, 46.18], [-0.01, 1.02, 46.23], [-12.04, -1.32, 46.2], [-0.11, 7.37, 46.2], [-10.17, -1.19, 46.15], [-1.99, 3.04, 46.05], [-2.02, 5.12, 46.08], [-0.03, 5.12, 44.2], [-0.09, 3.05, 44.21], [-12.14, 3.02, 44.13], [-10.05, -1.0, 44.08], [-2.18, 2.89, 44.05], [-10.17, 1.02, 44.03], [-0.08, 0.85, 44.02], [-2.07, 5.02, 43.96], [-2.03, 3.15, 42.09], [-12.11, -1.09, 42.03], [-10.13, -1.26, 42.02], [-1.92, 5.29, 42.0], [-10.25, 0.76, 41.97], [-0.06, 5.16, 41.92], [-12.11, -3.29, 41.84], [-0.02, 7.27, 41.85], [-2.05, 3.06, 39.98], [-2.12, 5.13, 40.0], [-10.11, 0.93, 39.91], [-12.07, 0.76, 39.87], [-0.15, 1.08, 39.84], [-0.03, 2.95, 39.82], [-10.21, -1.09, 39.8], [-0.04, 7.36, 39.75], [-0.0, 0.82, 37.88], [-1.99, 5.06, 37.82], [-0.02, 5.22, 37.8], [-12.04, 2.89, 37.78], [-0.12, 3.21, 37.75], [-2.09, 3.04, 37.71], [-10.08, -1.16, 37.63], [-10.14, 0.91, 37.64], [-0.01, 0.9, 35.79], [-0.1, 7.25, 35.78], [-12.14, -1.16, 35.69], [-1.95, 3.23, 35.68], [-10.28, -1.3, 35.65], [-2.06, 5.23, 35.59], [-0.07, 5.06, 35.67], [-10.17, 0.8, 35.51], [-10.11, -1.08, 33.67], [-12.12, 3.08, 33.58], [-2.06, 2.98, 33.61], [-10.01, 1.02, 33.5], [-2.13, 4.96, 33.51], [-0.05, 0.97, 33.59], [-12.11, 0.86, 33.3], [-0.03, 3.1, 33.54], [-10.34, -1.19, 31.49], [-10.18, 0.87, 31.55], [-2.02, 5.16, 31.43], [-12.15, -3.44, 31.47], [-0.16, 5.26, 31.3], [-0.04, 7.16, 31.5], [-2.01, 3.04, 31.34], [-0.05, 3.24, 31.03], [-1.98, 7.68, 51.07], [-4.13, 2.9, 50.83], [-6.17, -1.44, 50.98], [-1.81, 1.0, 50.4], [-6.19, 0.5, 50.51], [-4.0, 5.24, 50.4], [-4.05, 0.86, 50.28], [-3.84, -1.18, 50.76], [-2.03, 7.26, 48.24], [-2.07, 0.92, 48.48], [-6.08, 0.88, 48.34], [-3.94, 4.98, 48.31], [-4.23, 1.02, 48.35], [-4.09, 2.9, 48.25], [-6.2, -1.13, 48.09], [-4.09, -1.08, 48.15], [-4.04, 0.79, 46.32], [-2.0, 0.84, 46.18], [-4.06, 5.23, 46.23], [-3.94, -1.32, 46.2], [-4.16, 3.17, 46.2], [-2.07, 7.23, 46.15], [-6.04, -1.17, 46.05], [-6.07, 0.91, 46.08], [-4.08, 0.91, 44.2], [-4.14, -1.16, 44.21], [-4.04, 3.02, 44.13], [-1.94, 7.42, 44.08], [-6.23, -1.32, 44.05], [-2.07, 1.02, 44.03], [-4.13, 5.06, 44.02], [-6.12, 0.81, 43.96], [-6.08, -1.06, 42.09], [-4.01, -1.09, 42.03], [-2.03, 7.16, 42.02], [-5.97, 1.08, 42.0], [-2.15, 0.76, 41.97], [-4.11, 0.95, 41.92], [-4.01, 5.13, 41.84], [-4.07, 3.06, 41.85], [-6.1, -1.14, 39.98], [-6.17, 0.92, 40.0], [-2.01, 0.93, 39.91], [-3.97, 0.76, 39.87], [-4.2, 5.29, 39.84], [-4.08, -1.26, 39.82], [-2.11, 7.33, 39.8], [-4.09, 3.15, 39.75], [-4.05, 5.03, 37.88], [-6.04, 0.85, 37.82], [-4.07, 1.02, 37.8], [-3.94, 2.89, 37.78], [-4.17, -1.0, 37.75], [-6.14, -1.17, 37.71], [-1.98, 7.26, 37.63], [-2.04, 0.91, 37.64], [-4.1, 5.13, 35.81], [-4.15, 3.05, 35.77], [-4.05, -1.19, 35.68], [-6.02, -1.04, 35.66], [-2.16, 7.09, 35.66], [-6.11, 1.01, 35.58], [-4.14, 0.82, 35.75], [-2.11, 0.82, 35.57], [-2.06, 7.39, 33.69], [-4.01, 3.1, 33.74], [-6.07, -1.32, 33.51], [-1.9, 1.11, 33.62], [-6.18, 0.77, 33.5], [-4.1, 5.1, 33.42], [-4.03, 0.94, 33.31], [-4.1, -1.17, 33.65], [-2.02, 7.24, 31.78], [-2.03, 0.98, 31.67], [-5.97, 0.8, 31.45], [-4.0, 4.88, 31.31], [-4.11, 0.93, 31.37], [-4.2, 2.83, 30.94], [-5.97, -1.22, 31.41], [-3.81, -0.92, 30.94], [-6.03, 3.47, 51.07], [-8.18, -1.3, 50.83], [-10.23, 2.77, 50.98], [-5.86, 5.21, 50.4], [-10.24, 4.71, 50.51], [-8.05, 1.03, 50.4], [-8.1, 5.07, 50.28], [-7.9, 3.03, 50.76], [-6.08, 3.05, 48.24], [-6.12, 5.12, 48.48], [-10.13, -3.33, 48.34], [-7.99, 0.77, 48.31], [-8.28, 5.23, 48.35], [-8.14, -1.31, 48.25], [-10.25, 3.08, 48.09], [-8.14, 3.13, 48.15], [-8.09, 5.0, 46.32], [-6.05, 5.05, 46.18], [-8.12, 1.02, 46.23], [-7.99, 2.89, 46.2], [-8.21, -1.04, 46.2], [-6.12, 3.02, 46.15], [-10.09, 3.04, 46.05], [-10.13, -3.3, 46.08], [-8.13, 5.12, 44.2], [-8.19, 3.05, 44.21], [-8.09, -1.18, 44.13], [-6.0, 3.21, 44.08], [-10.28, 2.89, 44.05], [-6.12, 5.22, 44.03], [-8.18, 0.85, 44.02], [-10.17, -3.4, 43.96], [-10.13, 3.15, 42.09], [-8.06, 3.12, 42.03], [-6.08, 2.95, 42.02], [-10.02, -3.13, 42.0], [-6.2, 4.97, 41.97], [-8.17, 5.16, 41.92], [-8.06, 0.92, 41.84], [-8.12, -1.15, 41.85], [-10.15, 3.06, 39.98], [-10.22, -3.29, 40.0], [-6.06, 5.13, 39.91], [-8.02, 4.97, 39.87], [-8.25, 1.08, 39.84], [-8.13, 2.95, 39.82], [-6.16, 3.12, 39.8], [-8.14, -1.06, 39.75], [-8.1, 0.82, 37.88], [-10.09, -3.36, 37.82], [-8.12, 5.22, 37.8], [-7.99, -1.32, 37.78], [-8.22, 3.21, 37.75], [-10.19, 3.04, 37.71], [-6.03, 3.05, 37.63], [-6.09, 5.12, 37.64], [-8.15, 0.91, 35.8], [-8.18, -1.16, 35.77], [-8.09, 3.02, 35.68], [-10.08, 3.18, 35.64], [-6.22, 2.88, 35.65], [-10.14, -3.18, 35.61], [-8.18, 5.04, 35.73], [-6.14, 5.0, 35.48], [-6.11, 3.1, 33.65], [-8.03, -1.11, 33.75], [-10.13, 2.91, 33.6], [-5.96, 5.21, 33.49], [-10.25, -3.34, 33.6], [-8.14, 0.9, 33.42], [-8.1, 5.14, 33.31], [-8.17, 3.05, 33.65], [-6.26, 2.9, 31.5], [-6.21, 4.97, 31.57], [-10.17, -3.16, 31.63], [-7.97, 0.61, 31.34], [-8.33, 5.17, 31.37], [-7.91, -1.41, 30.9], [-10.31, 3.24, 31.7], [-8.4, 3.3, 30.93]], "relaxed_positions_A": [[-7.29, 1.41, 6.53], [-9.72, 2.81, 7.08], [-9.72, 0.0, 9.38], [-7.29, 1.4, 11.59], [-9.72, 2.81, 12.52], [-7.29, 1.4, 14.53], [-9.72, 2.81, 15.46], [-9.72, 0.0, 17.65], [-7.29, 1.4, 19.83], [-9.72, 2.81, 20.77], [-7.29, 1.4, 22.78], [-9.72, 2.81, 23.71], [-9.7, 0.02, 25.93], [-7.1, 1.4, 28.01], [-9.22, 2.85, 29.08], [-2.43, 1.41, 6.53], [-4.86, 2.81, 7.08], [-4.86, 0.0, 9.38], [-2.43, 1.4, 11.59], [-4.86, 2.81, 12.52], [-2.43, 1.4, 14.53], [-4.86, 2.81, 15.46], [-4.86, 0.0, 17.65], [-2.43, 1.4, 19.83], [-4.86, 2.81, 20.77], [-2.43, 1.4, 22.78], [-4.86, 2.81, 23.71], [-4.82, -0.01, 25.84], [-2.4, 1.37, 28.16], [-4.67, 2.94, 28.89], [-4.86, 5.61, 6.53], [-7.29, -1.4, 7.08], [-7.29, 4.21, 9.38], [-4.86, 5.61, 11.59], [-7.29, -1.4, 12.52], [-4.86, 5.61, 14.53], [-7.29, -1.4, 15.46], [-7.29, 4.21, 17.65], [-4.86, 5.61, 19.83], [-7.29, -1.4, 20.77], [-4.86, 5.61, 22.78], [-7.29, -1.4, 23.71], [-7.31, 4.2, 25.84], [-5.03, 5.62, 28.03], [-7.48, -1.3, 28.87], [-9.72, -2.8, 6.53], [-0.0, 2.81, 7.08], [-12.15, -4.21, 9.38], [-9.72, -2.81, 11.59], [0.0, 2.81, 12.52], [-9.72, -2.81, 14.53], [0.0, 2.81, 15.46], [0.0, 0.0, 17.65], [-9.72, -2.81, 19.83], [0.0, 2.81, 20.77], [-9.72, -2.81, 22.78], [0.0, 2.81, 23.71], [-0.01, -0.01, 25.92], [-9.76, -2.85, 28.14], [-12.15, -1.35, 29.02], [-0.0, 5.61, 6.53], [-2.43, 7.02, 7.08], [-2.43, 4.21, 9.38], [0.0, 5.61, 11.59], [-2.43, 7.02, 12.52], [0.0, 5.61, 14.53], [-2.43, 7.02, 15.46], [-2.43, 4.21, 17.65], [0.0, 5.61, 19.83], [-2.43, 7.02, 20.77], [0.0, 5.61, 22.78], [-2.43, 7.02, 23.71], [-2.44, 4.23, 25.94], [-12.12, 1.52, 28.3], [-2.93, 7.1, 29.13], [-10.11, -0.72, 51.08], [-0.1, 7.13, 50.83], [-2.15, 2.78, 50.98], [-9.94, 1.01, 50.4], [-2.16, 4.72, 50.51], [-12.13, -3.16, 50.41], [-0.03, 5.09, 50.28], [-11.97, -1.16, 50.77], [-10.16, -1.14, 48.24], [-10.19, 0.93, 48.48], [-2.06, 5.11, 48.35], [-12.07, -3.42, 48.32], [-0.21, 5.25, 48.36], [-0.07, 7.13, 48.26], [-2.17, 3.1, 48.09], [-0.06, 3.15, 48.16], [-12.17, 0.81, 46.33], [-10.12, 0.86, 46.18], [-0.04, 1.03, 46.24], [-12.07, -1.3, 46.21], [-0.14, 7.39, 46.21], [-10.2, -1.17, 46.15], [-2.02, 3.06, 46.05], [-2.05, 5.14, 46.08], [-0.06, 5.14, 44.2], [-0.12, 3.07, 44.22], [-12.17, 3.04, 44.13], [-10.07, -0.98, 44.09], [-2.21, 2.91, 44.06], [-10.2, 1.03, 44.04], [-0.11, 0.87, 44.03], [-2.1, 5.04, 43.97], [-2.05, 3.17, 42.1], [-12.14, -1.07, 42.04], [-10.16, -1.24, 42.03], [-1.95, 5.31, 42.0], [-10.28, 0.78, 41.97], [-0.09, 5.17, 41.93], [-12.13, -3.28, 41.85], [-0.05, 7.29, 41.86], [-2.08, 3.08, 39.99], [-2.15, 5.14, 40.01], [-10.14, 0.94, 39.92], [-12.1, 0.78, 39.88], [-0.18, 1.1, 39.85], [-0.05, 2.97, 39.83], [-10.24, -1.08, 39.81], [-0.07, 7.38, 39.75], [-0.03, 0.84, 37.88], [-2.02, 5.08, 37.82], [-0.05, 5.24, 37.81], [-12.07, 2.91, 37.79], [-0.15, 3.22, 37.76], [-2.12, 3.06, 37.72], [-10.11, -1.14, 37.63], [-10.17, 0.93, 37.64], [-0.04, 0.92, 35.76], [-0.12, 7.27, 35.79], [-12.17, -1.15, 35.7], [-1.98, 3.26, 35.66], [-10.31, -1.28, 35.63], [-2.09, 5.25, 35.61], [-0.09, 5.09, 35.58], [-10.2, 0.82, 35.51], [-10.13, -1.07, 33.67], [-12.16, 3.06, 33.53], [-2.07, 3.01, 33.63], [-10.08, 1.05, 33.48], [-2.11, 4.99, 33.46], [-0.07, 0.98, 33.59], [-12.12, 0.89, 33.33], [-0.06, 3.15, 33.48], [-10.35, -1.17, 31.41], [-10.21, 0.9, 31.54], [-2.03, 5.18, 31.41], [-12.17, -3.43, 31.44], [-0.18, 5.29, 31.19], [-0.06, 7.17, 31.51], [-2.03, 3.07, 31.23], [-0.07, 3.27, 31.0], [-2.01, 7.69, 51.08], [-4.16, 2.92, 50.83], [-6.2, -1.42, 50.98], [-1.84, 1.01, 50.4], [-6.22, 0.52, 50.51], [-4.03, 5.26, 50.41], [-4.08, 0.88, 50.28], [-3.87, -1.16, 50.77], [-2.06, 7.28, 48.24], [-2.09, 0.93, 48.48], [-6.11, 0.9, 48.35], [-3.97, 5.0, 48.32], [-4.26, 1.04, 48.36], [-4.12, 2.92, 48.26], [-6.22, -1.11, 48.09], [-4.12, -1.06, 48.16], [-4.06, 0.81, 46.33], [-2.02, 0.86, 46.18], [-4.09, 5.24, 46.24], [-3.97, -1.3, 46.21], [-4.19, 3.18, 46.21], [-2.1, 7.25, 46.15], [-6.07, -1.15, 46.05], [-6.1, 0.93, 46.08], [-4.11, 0.93, 44.2], [-4.17, -1.14, 44.22], [-4.06, 3.04, 44.13], [-1.97, 7.44, 44.09], [-6.26, -1.3, 44.06], [-2.1, 1.03, 44.04], [-4.16, 5.08, 44.03], [-6.15, 0.83, 43.97], [-6.1, -1.04, 42.1], [-4.04, -1.07, 42.04], [-2.06, 7.18, 42.03], [-6.0, 1.1, 42.0], [-2.18, 0.78, 41.97], [-4.14, 0.96, 41.93], [-4.03, 5.14, 41.85], [-4.1, 3.08, 41.86], [-6.13, -1.13, 39.99], [-6.2, 0.93, 40.01], [-2.04, 0.94, 39.92], [-4.0, 0.78, 39.88], [-4.23, 5.31, 39.85], [-4.11, -1.24, 39.83], [-2.14, 7.34, 39.81], [-4.12, 3.17, 39.75], [-4.08, 5.05, 37.88], [-6.07, 0.87, 37.82], [-4.1, 1.03, 37.81], [-3.97, 2.91, 37.79], [-4.2, -0.99, 37.76], [-6.17, -1.15, 37.72], [-2.01, 7.28, 37.63], [-2.07, 0.93, 37.64], [-4.13, 5.15, 35.76], [-4.17, 3.07, 35.79], [-4.08, -1.17, 35.69], [-6.05, -1.02, 35.64], [-2.2, 7.12, 35.64], [-6.13, 1.02, 35.6], [-4.16, 0.85, 35.7], [-2.13, 0.83, 35.57], [-2.08, 7.4, 33.69], [-4.03, 3.12, 33.72], [-6.09, -1.3, 33.53], [-1.92, 1.14, 33.6], [-6.21, 0.79, 33.47], [-4.13, 5.12, 33.44], [-4.04, 0.96, 33.32], [-4.12, -1.14, 33.62], [-2.04, 7.23, 31.77], [-2.06, 1.0, 31.67], [-6.01, 0.82, 31.48], [-4.03, 4.91, 31.25], [-4.15, 0.95, 31.37], [-4.21, 2.84, 30.91], [-5.99, -1.21, 31.33], [-3.85, -0.9, 30.94], [-6.06, 3.48, 51.08], [-8.21, -1.29, 50.83], [-10.25, 2.78, 50.98], [-5.89, 5.22, 50.4], [-10.27, 4.72, 50.51], [-8.08, 1.05, 50.41], [-8.13, 5.09, 50.28], [-7.92, 3.05, 50.77], [-6.11, 3.07, 48.24], [-6.14, 5.14, 48.48], [-10.16, -3.31, 48.35], [-8.02, 0.79, 48.32], [-8.31, 5.25, 48.36], [-8.17, -1.29, 48.26], [-10.28, 3.1, 48.09], [-8.17, 3.15, 48.16], [-8.12, 5.02, 46.33], [-6.07, 5.07, 46.18], [-8.14, 1.03, 46.24], [-8.02, 2.91, 46.21], [-8.24, -1.03, 46.21], [-6.15, 3.04, 46.15], [-10.12, 3.06, 46.05], [-10.15, -3.28, 46.08], [-8.16, 5.14, 44.2], [-8.22, 3.07, 44.22], [-8.12, -1.17, 44.13], [-6.02, 3.23, 44.09], [-10.31, 2.91, 44.06], [-6.15, 5.24, 44.04], [-8.21, 0.87, 44.03], [-10.2, -3.38, 43.97], [-10.15, 3.17, 42.1], [-8.09, 3.14, 42.04], [-6.11, 2.97, 42.03], [-10.05, -3.11, 42.0], [-6.23, 4.99, 41.97], [-8.19, 5.17, 41.93], [-8.08, 0.93, 41.85], [-8.15, -1.13, 41.86], [-10.18, 3.08, 39.99], [-10.25, -3.28, 40.01], [-6.09, 5.15, 39.92], [-8.05, 4.99, 39.88], [-8.28, 1.1, 39.85], [-8.16, 2.97, 39.83], [-6.19, 3.13, 39.81], [-8.17, -1.04, 39.75], [-8.13, 0.84, 37.88], [-10.12, -3.34, 37.82], [-8.15, 5.24, 37.81], [-8.02, -1.3, 37.79], [-8.25, 3.22, 37.76], [-10.22, 3.06, 37.72], [-6.06, 3.07, 37.63], [-6.12, 5.14, 37.64], [-8.18, 0.93, 35.74], [-8.2, -1.14, 35.79], [-8.12, 3.04, 35.69], [-10.11, 3.2, 35.62], [-6.26, 2.9, 35.63], [-10.17, -3.16, 35.62], [-8.21, 5.08, 35.67], [-6.17, 5.01, 35.49], [-6.12, 3.12, 33.66], [-8.06, -1.08, 33.72], [-10.15, 2.94, 33.59], [-5.99, 5.24, 33.48], [-10.26, -3.34, 33.58], [-8.19, 0.91, 33.44], [-8.11, 5.15, 33.31], [-8.19, 3.05, 33.6], [-6.3, 2.92, 31.39], [-6.22, 4.99, 31.57], [-10.19, -3.13, 31.64], [-8.0, 0.63, 31.3], [-8.36, 5.19, 31.35], [-7.93, -1.4, 30.87], [-10.32, 3.24, 31.65], [-8.41, 3.32, 30.91]], "largest_force_eV_per_A": 0.076}, "notes_on_the_results": {"warnings": ["The comparison with measurements had no search of the whole zone, and took every spin–orbit shift from r²SCAN, so it doesn't test how the edges of BaMg₂Bi₂ and Li₃TaO₄ are found here."]}, "run_times": ["structure search with the learned potential PET-MAD and D3 (315 atoms): 1,120 s on 16 vCPUs (AMD EPYC).", "r²SCAN+rVV10 potentials and edges of a bulk crystal in our DFT code, 2 runs (5 to 32 atoms): 4 to 25 s each on 16 vCPUs (AMD EPYC).", "HSE06 band edges of a bulk crystal in our DFT code (5 atoms): 9 s on 16 vCPUs (AMD EPYC).", "HSE06 band edges of a bulk crystal in our DFT code (32 atoms): 13 s on 60 vCPUs (AMD EPYC).", "r²SCAN+rVV10 relaxation of a slab in our DFT code, 5 runs (75 to 315 atoms): 95 to 3,804 s each on 16 vCPUs (AMD EPYC, Intel Xeon).", "r²SCAN+rVV10 single point of a slab in our DFT code, 2 runs (315 atoms): 419 to 595 s each on 60 vCPUs (Intel Xeon).", "r²SCAN+rVV10 single point of a slab in our DFT code, 3 runs (75 to 240 atoms): 82 to 184 s each on 16 vCPUs (AMD EPYC).", "HSE06 band edges of BaMg₂Bi₂, at listed points and over the zone, in our DFT code (5 atoms): 14 s on 16 vCPUs (Intel Xeon).", "HSE06 band edges of BaMg₂Bi₂ over the zone, without and with spin–orbit coupling, each started from r²SCAN, in our DFT code (5 atoms): 392 s on 16 vCPUs (Intel Xeon).", "HSE06 band edges of Li₃TaO₄, at listed points and over the zone, in our DFT code (32 atoms): 23 s on 16 vCPUs (AMD EPYC).", "HSE06 band edges of Li₃TaO₄ over the zone, without and with spin–orbit coupling, each started from r²SCAN, in our DFT code (32 atoms): 456 s on 60 vCPUs (Intel Xeon)."]}